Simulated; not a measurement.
{"formula": "Na2Si3P3", "space_group": "C2/m", "property": "band gap", "method": {"name": "HSE06, without phonons or spin–orbit coupling, but for the values that name the coupling", "program": "dft", "known_error": "In our tests on 150 semiconductors to which it gave 1 to 4 eV, HSE06 missed the measured gap by 0.3 eV on average, and was up to about 1 eV too narrow in ionic ones."}, "notes": ["HSE06's band edges were sought on its k-mesh, at points where the ground state's bands lie at or near their edges, and where its own levels pointed to a narrower gap. So a place that symmetry doesn't fix is usually taken from those bands, and is only rough.", "Coordinates of k are in the reciprocal axes of the conventional cell."], "structure": {"cell": {"a": 17.398, "b": 3.526, "c": 11.176, "beta": 93.9}, "sites": [["Na", "4i", 0.148, 0, 0.0408], ["Na", "4i", 0.1679, 0, 0.3578], ["Si", "4i", 0.0076, 0, 0.2182], ["Si", "4i", 0.0433, 0, 0.5854], ["Si", "4i", 0.3308, 0, 0.2384], ["P", "4i", 0.2455, 0, 0.8038], ["P", "4i", 0.3756, 0, 0.4363], ["P", "4i", 0.438, 0, 0.1365]], "relaxed_in": "r²SCAN", "starting_structure": "a guess, made by putting other elements into another crystal's structure, and relaxing or resizing it with learned potentials"}, "values": {"band_gap_eV": 1.85, "gap_type": "indirect", "valence_top_at": "near k = (1, 0.08, 0)", "conduction_bottom_at": "near k = (1, 0.37, 0)", "least_direct_gap_eV": 2.02, "least_direct_gap_at": "zone-boundary point k = (1, 0, −0.5)", "band_gap_with_spin_orbit_eV": 1.85}, "ground_state": {"method": "r²SCAN", "program": "dft", "energy_above_hull_meV_per_atom": 0, "band_gap_eV": 1.45, "magnetic_order": "none"}, "notes_on_the_results": {"notes": ["Spin–orbit coupling doesn't change the gap in r²SCAN on this structure, and so is taken not to change HSE06's."]}, "run_times": {"this_property": ["HSE06 single point with band energies (16 atoms, 60 k-points, bands at 5 k-points): 39 s on 16 vCPUs (Intel Xeon).", "r²SCAN+SOC single point with band energies (16 atoms, 48 k-points, with a search for the band edges over many further k-points): 24 s on 16 vCPUs (Intel Xeon).", "Together these used 17 vCPU-minutes.", "Of these, the runs added for a study of the band edges with spin–orbit coupling (methods run: r²SCAN+SOC) used 6.4 vCPU-minutes.", "A calculation may also rest on runs that weren't added for it."]}}